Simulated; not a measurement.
{"formula": "Al2B24C", "space_group": "Pnn2", "property": "Bader charges", "method": {"name": "r²SCAN, with Bader's analysis of the density", "program": "our DFT code", "known_error": "In our tests on over 100 crystals, our DFT code's and VASP's mean charges of an element differed by 0.01 e in the median, and by about 0.3 e at most, in perchlorates, where our DFT code's match a calculation with all the electrons."}, "notes": ["Sites are numbered by element in the order of the structure's list, and are given only where an element's atoms differ by 0.05 e or more.", "A Bader charge is not an oxidation state: in a salt it's usually smaller, and in an alloy it also counts how the atoms share the space.", "Our own script averages the atoms' charges, and gives any maximum of the density on a bond between two like atoms of a non-metal or metalloid to those atoms.", "Electrons between the atoms, as in an electride, count as an atom's unless the density has a maximum there."], "values": {"mean_charges_e": {"Al": 2.31, "B": -0.09, "C": -2.48}, "charges_of_unlike_sites_e": {"Al1": 2.34, "Al2": 2.29, "B1": -0.18, "B2": -0.15, "B3": -0.29, "B4": -0.51, "B5": 0.45, "B6": 0.62, "B7": -0.1, "B8": -0.54, "B9": -0.27, "B10": -0.19, "B11": 0.03, "B12": 0.04}, "mean_basin_volumes_Å3": {"Al": 4.4, "B": 7.5, "C": 13.4}}, "structure": {"cell": {"a": 8.886, "b": 8.892, "c": 5.09}, "sites": [["Al", "2a", 0, 0, 0], ["Al", "2b", 0, 0.5, 0.3148], ["B", "4c", 0.0813, 0.2381, 0.9747], ["B", "4c", 0.0818, 0.3286, 0.6552], ["B", "4c", 0.0872, 0.779, 0.1459], ["B", "4c", 0.0927, 0.6942, 0.4731], ["B", "4c", 0.12, 0.1326, 0.6813], ["B", "4c", 0.1252, 0.887, 0.4396], ["B", "4c", 0.1749, 0.4233, 0.9601], ["B", "4c", 0.1886, 0.5981, 0.1436], ["B", "4c", 0.2287, 0.0953, 0.9736], ["B", "4c", 0.2312, 0.9263, 0.1452], ["B", "4c", 0.2416, 0.2553, 0.4727], ["B", "4c", 0.249, 0.7659, 0.6455], ["C", "2a", 0, 0, 0.5724]], "relaxed_in": "r²SCAN", "starting_structure": "a guess, made by putting other elements into another crystal's structure, and relaxing or resizing it with learned potentials"}, "ground_state": {"method": "r²SCAN", "program": "our DFT code", "energy_above_hull_meV_per_atom": 57, "magnetic_order": "none"}, "notes_on_the_results": {"notes": ["The remaining notes are on the crystal's structure and ground state.", "The crystal's relaxation began in space group Pc with 54 atoms in the primitive cell, and ended within 0.03 Å of the higher symmetry of space group Pnn2.", "The ground state's Fermi level lies about 0.7 eV above a gap of about 2.3 eV, with 4 electrons between them for every 54 atoms."]}, "run_times": {"this_property": ["Our DFT code, r²SCAN single point with Bader charges (54 atoms, 224 k-points): 72 s on 16 vCPUs (AMD EPYC)."]}}